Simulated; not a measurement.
{"formula": "MgPtCm2O6", "space_group": "P2_1/c", "property": "effective masses", "method": {"name": "r²SCAN without spin–orbit coupling or phonons, as the bare bands' conductivity masses, averaged over each edge's carriers at 300 K", "program": "The DFT code and BoltzTraP2 26.3.1"}, "notes": ["A carrier's mass is the harmonic mean over directions.", "The distance to the next band is the least at one k-point, among the states within 0.1 eV of the edge.", "The moments are held in their order, which a real crystal may have lost at 300 K. Another order, even of nearly the same energy, can halve or double a heavy mass.", "In reality an actinide's 5f bands are much changed by spin–orbit coupling and by correlation, which are left out, so the figures for any edge that is made of them are only a rough guide.", "Coordinates of k are in the reciprocal axes of the conventional cell.", "The remaining notes are on the crystal's structure and ground state.", "Nearly all the compounds of Cm from which the hull is built are copies of like elements' compounds, so a missing competing phase is likelier than usual.", "The gap in r²SCAN is typically 20 to 30% too narrow, by our tests.", "With spin–orbit coupling a gap in r²SCAN is usually too narrow, so it needn't be nearer the real one than the gap without.", "r²SCAN can choose the wrong magnetic order, or give one to a crystal that really has none."], "caution": "Some of these results are doubtful; see the notes after them.", "values": {"electron_mass_mₑ": 2.6, "electron_masses_by_direction_mₑ": {"along b": 1.8, "at 14° from the normal to the ab plane": 3.1, "at 14° from a": 3.8}, "electron_density_of_states_mass_mₑ": 4.1, "effective_density_of_conduction_states_at_300_K_per_cm3": 2.1e+20, "conduction_bottom_at": "near k = (0.5, 0.5, −0.39)", "distance_to_the_next_conduction_band_of_its_spin_eV": 0.0, "hole_mass_mₑ": 3.6, "hole_masses_by_direction_mₑ": {"normal to the bc plane": 3.0, "along b": 3.5, "along c": 4.6}, "hole_density_of_states_mass_mₑ": 6.3, "effective_density_of_valence_states_at_300_K_per_cm3": 4e+20, "valence_top_at": "near k = (0.5, 0.5, −0.39)", "distance_to_the_next_valence_band_of_its_spin_eV": 0.0}, "structure": {"cell": {"a": 5.44, "b": 5.703, "c": 9.496, "beta": 124.74}, "sites": [["Mg", "2a", 0, 0, 0], ["Pt", "2d", 0.5, 0, 0.5], ["Cm", "4e", 0.2661, 0.0623, 0.7494], ["O", "4e", 0.1509, 0.0319, 0.2521], ["O", "4e", 0.2513, 0.6993, 0.0516], ["O", "4e", 0.3593, 0.2038, 0.0528]], "relaxed_in": "r²SCAN", "starting_structure": "a guess, made by putting other elements into another crystal's structure, with its cell estimated from like compounds, by learned potentials and a fit to DFT's volumes"}, "ground_state": {"method": "r²SCAN", "program": "dft", "energy_above_hull_meV_per_atom": 0, "magnetic_order": "antiferromagnetic"}, "notes_on_the_results": {"notes": ["Two bands of one spin meet at the conduction bottom, to within 5 meV."], "on_the_method": {"known_error": "We have no test on magnets or on bands as narrow as its holes', whose masses depend strongly on the functional, and whose real carriers often hop as small polarons."}}, "run_times": {"this_property": ["r²SCAN single point with band energies, 6 runs (20 atoms, 168 k-points, spin-polarised): from 49 s (bands at 67 k-points) to 4.2 min (bands at 278 k-points) on 16 vCPUs, summing to 15 min.", "BoltzTraP2, band interpolation and Boltzmann transport (20 atoms, 18 bands, 491 irreducible k-points): 6 s on 4 vCPUs (AMD EPYC).", "Together these used 4.1 vCPU-hours."]}}